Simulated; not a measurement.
{"formula": "CsH3F4", "space_group": "R-3c", "property": "phonon spectrum", "method": {"name": "harmonic phonons by finite displacements in r²SCAN", "program": "Our DFT code for the forces and phonopy 4.13 for the interpolation, with our own scripts for the force constants and sums", "known_error": "In our tests of r²SCAN, 11 of 136 crystals with a measured structure had an imaginary mode, and in 7 crystals whose lowest mode was at 20i to 73i cm⁻¹, VASP's lay within 9 cm⁻¹ of it."}, "notes": ["The force constants are from frozen waves at 6 distinct wavevectors, on a superlattice that is at least 16 Å across.", "The LO–TO splitting is from Born charges and ε∞ found by perturbation theory in our DFT code with r²SCAN.", "The zone's boundary is listed only where a wave doubles the cell.", "The dispersion's lines are in the reciprocal axes of the conventional cell, and run from Γ up to the wave that doubles the primitive cell. A point with * is interpolated, which is least sure for the lowest branches, and can make a real mode imaginary. At ζ = 0 the longitudinal modes have their shift for that direction.", "A negative frequency is an imaginary one.", "Wavevectors q are in the reciprocal axes of the conventional cell.", "The remaining notes are on the crystal's structure and ground state.", "The gap of a halide in r²SCAN is typically 25 to 35% too narrow, by our tests."], "caution": "Some of these results are doubtful; see the notes after them.", "structure": {"cell": {"a": 8.098, "c": 12.741}, "sites": [["Cs", "6b", 0, 0, 0], ["H", "18e", 0.176, 0, 0.25], ["F", "6a", 0, 0, 0.25], ["F", "18e", 0.2967, 0, 0.25]], "relaxed_in": "r²SCAN", "starting_structure": "a guess, made by putting other elements into another crystal's structure, and relaxing or resizing it with learned potentials"}, "values": {"has_imaginary_modes": true, "most_imaginary_frequency_cm-1": -24, "most_imaginary_at": "Γ", "highest_frequency_cm-1": 3212, "optical_frequencies_at_gamma_cm-1": [-24, 17, 17, 48, 48, 56, 62, 62, 64, 87, 87, 88, 88, 102, 109, 119, 126, 126, 129, 129, 136, 302, 306, 387, 387, 400, 400, 843, 869, 931, 931, 962, 962, 963, 970, 1003, 1003, 1004, 1004, 2854, 2854, 2875, 2875, 3177, 3201], "frequencies_at_zone_boundary_cm-1": {"q = (0, 1/2, 1)": [-13, 13, 17, 24, 33, 41, 46, 48, 57, 58, 67, 75, 80, 81, 81, 98, 106, 110, 122, 125, 126, 130, 131, 139, 303, 304, 391, 391, 396, 403, 853, 861, 940, 948, 953, 955, 967, 983, 1000, 1004, 1009, 1014, 2853, 2862, 2896, 2913, 3184, 3210], "q = (1/2, 0, 1/2)": [8, 8, 32, 32, 35, 35, 46, 46, 54, 54, 67, 67, 82, 82, 86, 86, 108, 108, 122, 122, 127, 127, 140, 140, 304, 304, 392, 392, 402, 402, 856, 856, 938, 938, 959, 959, 972, 972, 1002, 1002, 1015, 1015, 2863, 2863, 2913, 2913, 3193, 3193], "q = (0, 0, 3/2)": [29, 29, 29, 29, 38, 38, 45, 45, 45, 45, 67, 67, 88, 88, 88, 88, 109, 109, 127, 127, 127, 127, 129, 129, 303, 303, 394, 394, 394, 394, 858, 858, 949, 949, 949, 949, 983, 983, 1004, 1004, 1004, 1004, 2871, 2871, 2871, 2871, 3201, 3201]}, "dispersion_cm-1": {"(ζ, 0, 0)": {"ζ = 0": [-24, 0, 0, 0, 17, 21, 48, 48, 56, 62, 62, 64, 87, 87, 88, 101, 102, 109, 119, 126, 126, 129, 136, 146, 302, 306, 387, 400, 400, 411, 843, 869, 931, 935, 962, 962, 963, 970, 1003, 1004, 1004, 1021, 2854, 2875, 2875, 3005, 3177, 3201], "ζ = 3/4*": [7, 14, 25, 32, 36, 40, 41, 47, 53, 56, 65, 73, 80, 84, 89, 94, 106, 109, 124, 124, 125, 128, 135, 136, 303, 304, 390, 393, 395, 401, 854, 861, 940, 943, 955, 956, 967, 988, 1001, 1004, 1010, 1011, 2862, 2871, 2872, 2900, 3186, 3209], "ζ = 3/2": [-13, 13, 17, 24, 33, 41, 46, 48, 57, 58, 67, 75, 80, 81, 81, 98, 106, 110, 122, 125, 126, 130, 131, 139, 303, 304, 391, 391, 396, 403, 853, 861, 940, 948, 953, 955, 967, 983, 1000, 1004, 1009, 1014, 2853, 2862, 2896, 2913, 3184, 3210]}, "(ζ, ζ, 0)": {"ζ = 0": [-24, 0, 0, 0, 17, 21, 48, 48, 56, 62, 62, 64, 87, 87, 88, 101, 102, 109, 119, 126, 126, 129, 136, 146, 302, 306, 387, 400, 400, 411, 843, 869, 931, 935, 962, 962, 963, 970, 1003, 1004, 1004, 1021, 2854, 2875, 2875, 3005, 3177, 3201], "ζ = 1/3*": [-13, 1, 21, 29, 35, 42, 47, 51, 54, 58, 66, 67, 80, 85, 87, 89, 107, 108, 122, 124, 126, 128, 137, 140, 304, 304, 390, 395, 397, 405, 856, 857, 940, 943, 954, 958, 967, 978, 1001, 1004, 1011, 1013, 2857, 2865, 2897, 2925, 3189, 3204], "ζ = 1/2": [-13, 13, 17, 24, 33, 41, 46, 48, 57, 58, 67, 75, 80, 81, 81, 98, 106, 110, 122, 125, 126, 130, 131, 139, 303, 304, 391, 391, 396, 403, 853, 861, 940, 948, 953, 955, 967, 983, 1000, 1004, 1009, 1014, 2853, 2862, 2896, 2913, 3184, 3210]}, "(0, 0, ζ)": {"ζ = 0": [0, 0, 0, 17, 17, 40, 48, 48, 56, 62, 62, 64, 87, 87, 88, 88, 104, 109, 126, 126, 129, 129, 136, 140, 302, 306, 387, 387, 400, 400, 847, 869, 931, 931, 962, 962, 970, 1003, 1003, 1004, 1004, 1026, 2854, 2854, 2875, 2875, 3177, 3201], "ζ = 3/4": [14, 14, 28, 28, 29, 36, 42, 42, 59, 59, 65, 65, 85, 85, 90, 90, 104, 109, 127, 127, 128, 128, 132, 135, 302, 305, 389, 389, 399, 399, 850, 867, 937, 937, 958, 958, 966, 1000, 1000, 1008, 1008, 1014, 2859, 2859, 2877, 2877, 3181, 3211], "ζ = 3/2": [29, 29, 29, 29, 38, 38, 45, 45, 45, 45, 67, 67, 88, 88, 88, 88, 109, 109, 127, 127, 127, 127, 129, 129, 303, 303, 394, 394, 394, 394, 858, 858, 949, 949, 949, 949, 983, 983, 1004, 1004, 1004, 1004, 2871, 2871, 2871, 2871, 3201, 3201]}}, "density_of_states": {"bin_width_cm-1": 200, "percent_of_modes": [49, 10, 2, 0, 17, 8, 0, 0, 0, 0, 0, 0, 0, 0, 8, 3, 1], "percent_imaginary": 0.6}, "mean_frequency_cm-1": null, "zero_point_energy_meV_per_atom": null, "vibrational_entropy_J_per_K_mol_atoms": null, "isochoric_heat_capacity_J_per_K_mol_atoms": null}, "ground_state": {"method": "r²SCAN", "program": "our DFT code", "energy_above_hull_meV_per_atom": 0, "magnetic_order": "none"}, "notes_on_the_results": {"notes": ["There are imaginary modes at 2 of the 6 wavevectors that were calculated. The lowest calculated mode is 24i cm⁻¹ at Γ. It has 84% of its kinetic energy on F and 16% on Cs, and moves the atoms mostly along c. F moves furthest. So the crystal would probably distort at 0 K, unless zero-point motion prevents it. Heat can make such a structure stable, which harmonic phonons can't show.", "The optical frequencies at Γ are without the shift of the longitudinal modes, which takes none above the highest.", "The sums over the modes don't count as values, since they need every mode to be real. With every imaginary mode, which is 0.6% of all, taken as a real one of the same size, the sums over the zone give a mean frequency of 696 cm⁻¹, a zero-point energy of 129.5 meV per atom, and at 298 K an entropy of 29.8 and a heat capacity of 16.1 J/(K·mol of atoms). The lowest gap in the spectrum runs from 110 to 119 cm⁻¹."]}, "run_times": {"this_property": ["Our DFT code, r²SCAN single point, 13 runs (16 atoms, 4×4×4 k-mesh): 16 to 36 s each on 4 vCPUs (Intel Xeon), summing to 5.3 min.", "Our DFT code, r²SCAN single point, 48 runs: from 10 s (32 atoms, 32 k-points) to 54 s (64 atoms, 16 k-points) on 16 vCPUs (Intel Xeon), summing to 18 min.", "Our DFT code, r²SCAN DFPT permittivity and Born charges with their ground state (16 atoms, 50 k-points, further k-points of its own for the field's response): 12 s on 16 vCPUs (Intel Xeon).", "phonopy, phonon spectrum and thermal properties from given force constants (16 atoms): 7 s on 4 vCPUs (Intel Xeon).", "phonopy, phonon density of states from given force constants (16 atoms): 3 s on 4 vCPUs (Intel Xeon).", "phonopy, phonon dispersion from given force constants (16 atoms): 2 s on 4 vCPUs (Intel Xeon).", "Together these used 5.1 vCPU-hours."]}}